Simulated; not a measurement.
{"property": "nucleation of a metal on a surface: a small cluster, flat against heaped", "metal": "Co", "atoms": 5, "substrate": "hydroxylated monoclinic HfO₂(-111), with 2.3 terminal OH and 2.3 bridging OH per nm²", "series": ["Co clusters on hydroxylated monoclinic HfO₂(-111), with 2.3 terminal OH and 2.3 bridging OH per nm², by the number of atoms", "Clusters of 5 atoms on hydroxylated monoclinic HfO₂(-111), with 2.3 terminal OH and 2.3 bridging OH per nm², by the metal", "Clusters of 5 Co atoms, by the substrate"], "slab": "The slab was cut from the bulk crystal, with 3 trilayers, of which the lowest is held. Water was split on it, at places that were sought with the learned potential PET-MAD and ranked in r²SCAN+rVV10. Its back has the same ending, which is held too. Its cell has 126 atoms. A terminal OH can lean over to bridge two Hf at almost no change of energy, so an adsorbate can move it. On the like face of ZrO₂ every OH is bridging.", "method": "Plane-wave PAW DFT, with a dipole correction, a 2×2 k-mesh and 0.03 eV of Gaussian smearing, from which the energies are extrapolated to none. r²SCAN+rVV10 (cutoff 570 eV) chose the structures. PBEsol (510 eV) and rev-vdW-DF2 (510 eV) relaxed those again wherever they give a value, with no wider search. All are on r²SCAN+rVV10's lattice. In the DFT code each final energy had a search for lower electronic states with collinear spins, which doesn't try every magnetic order. There is no spin–orbit, zero-point or thermal term, and no vibrations were calculated. The free atom is in each method's lowest state, which needn't be the real atom's.", "search": "The learned potentials PET-MAD-S v1.6.0 and PET-OMat-S v1.0.0 (with D3) and a third one relaxed 470 random, grown and altered starts, and any that split or came within 4.3 Å of its periodic image was dropped. r²SCAN+rVV10 at 450 eV on a 1×1 k-mesh shifted off Γ began to relax 25 of their low structures, and went on with 9, of which 2 had the full settings. A potential also chose some of the relaxations' steps, but every structure here ends on DFT's own forces (at most 0.06 eV/Å, or 0.08 in the other relaxed methods).", "definitions": "A cluster is heaped if an atom sits on top of others, or stands over 1.2 Å above one and clearly further from the slab, so an upright one counts. Any other is called flat, and can be tilted, puckered or even three-dimensional. Either may be a saddle. One under which a bond of the slab has parted counts apart, as reacted. Reactions, alloying and defects weren't searched for. But for their difference, the energies are of the lower of flat and heaped, and a positive binding is a gain.", "known_errors": "This method missed our own marks against measurements. In r²SCAN+rVV10, dimers' binding on metals had a median error of 47% (0.09 eV; always guessing the measured median gives 34%), too strong in 6 of 14, with the right sign in 10 of 11 changes over 0.1 eV. Lone atoms' binding, nearly all on metals, had a median error of 26% (0.53 eV; always guessing the measured median gives 15%), too strong in 21 of 26, with the right sign in 48 of 62 changes over 0.1 eV. Whether the flat cluster of six is the lower gave the observed wetting in 50 of 59 pairs, and wrongly said 'wets' in 9 and 'does not wet' in 0, while guessing that metals alone are wetted gets 50. No nitride, silica or passivated face was among these. A search of twice the effort from another seed, on 25 random pairs of this sort, ended over 0.1 eV lower for 8 of 129 structures and as much higher for 1 (by at most 1.2 eV, or 11% of that one's binding against free atoms). It found 6 forms that the first hadn't, and missed 3. With a denser mesh (and a metal one layer thicker) or a wider sheet, the binding per atom of 12 clusters of four against free atoms moved by at most 0.09 eV (2%). Heaped less flat moved by at most 0.11 eV (10% of its mean size), but for one case whose new search missed the lowest heap, by 2.0 eV.", "doubts": ["Some of these results are doubtful; see the notes after them."], "energies_eV": {"heaped less flat, for the whole cluster (positive if flat is lower)": {"r²SCAN+rVV10": 0.28, "PBEsol": -0.34, "rev-vdW-DF2": -0.07}, "binding per atom, against lone adatoms": {"r²SCAN+rVV10": 0.97, "PBEsol": 0.91, "rev-vdW-DF2": 0.84}, "binding of the last atom, against a lone adatom": {"r²SCAN+rVV10": 1.31, "PBEsol": 1.51, "rev-vdW-DF2": 1.19}, "energy per atom over the bulk metal": {"r²SCAN+rVV10": 1.82, "PBEsol": 2.04, "rev-vdW-DF2": 1.92}, "binding per atom, against free atoms": {"r²SCAN+rVV10": 3.07, "PBEsol": 3.78, "rev-vdW-DF2": 3.25}, "binding against two clusters, of 3 and 2 atoms": {"r²SCAN+rVV10": 1.33, "PBEsol": 2.19, "rev-vdW-DF2": 1.77}}, "agreement_on_the_sign": {"heaped less flat, for the whole cluster (positive if flat is lower)": "the methods disagree", "binding per atom, against lone adatoms": "all 3 methods agree"}, "structures_in_r²SCAN+rVV10": {"surface_cell_ang": [[11.87, 0.0], [-4.94, 11.03]], "flat": {"shape": "planar", "raised_atoms": 0, "distances_between_neighbours_ang": [2.24, 2.3, 2.31, 2.34, 2.4, 2.44, 2.58], "each_atom's_nearest_in_the_slab_ang": ["O 1.95", "O 1.98", "O 2.00", "O 2.03, O 2.18", "O 2.14, H 2.43"], "heights_over_the_clean_slab's_highest_atom_but_H_ang": [0.8, 0.57, 0.84, 0.45, 0.88], "largest_move_of_a_slab_atom_but_H_ang": 1.06, "bader_charge_e": 0.57, "atoms'_Hirshfeld_moments_muB": [1.9, 1.8, 2.0, 1.8, 1.9], "moment_of_the_cell_muB": 9.0, "highest_filled_and_lowest_empty_level_on_the_mesh_from_the_vacuum_eV": [-3.56, -2.61], "binding_within_the_cluster_lifted_off_and_frozen_eV": 9.62, "binding_of_that_frozen_cluster_to_the_slab_eV": 5.74, "distance_to_its_periodic_image_ang": 7.9, "atoms_from_its_middle_ang": ["Co -1.25 -2.16 0.10", "Co -0.62 0.14 -0.14", "Co 1.42 1.04 0.13", "Co -0.51 2.48 -0.26", "Co 0.96 -1.50 0.17"], "nearest_slab_atoms_ang": ["O -2.78 -3.20 -0.51", "O -0.97 -0.07 -2.07", "O 3.24 0.68 -0.61", "O -2.05 3.77 -0.51", "O 1.92 -2.81 -1.22", "O -0.09 3.64 -2.05", "H 1.61 -3.63 -0.80", "H -3.63 -2.99 -0.11", "Hf 0.34 1.53 -2.50", "H 3.91 0.28 -0.05", "Hf 0.13 -1.88 -2.31", "H -2.84 3.77 0.04", "O -0.76 -3.91 -2.06", "H -3.16 1.38 -0.76", "H 2.12 3.82 -0.74", "O 1.49 -0.35 -2.61", "O 2.32 2.12 -2.73", "Hf -2.15 3.94 -2.62", "O -1.77 2.01 -3.32", "Hf -2.79 -3.42 -2.61"]}, "heaped": {"shape": "three-dimensional", "raised_atoms": 1, "distances_between_neighbours_ang": [2.21, 2.26, 2.27, 2.3, 2.35, 2.36, 2.38, 2.45, 2.76], "each_atom's_nearest_in_the_slab_ang": ["O 3.92", "O 1.97", "O 1.98", "O 2.05, O 2.06", "O 2.01"], "heights_over_the_clean_slab's_highest_atom_but_H_ang": [2.25, 0.76, 0.89, 0.21, 0.57], "largest_move_of_a_slab_atom_but_H_ang": 2.19, "bader_charge_e": 0.44, "atoms'_Hirshfeld_moments_muB": [1.9, 1.8, 2.0, 1.6, 1.9], "moment_of_the_cell_muB": 9.0, "highest_filled_and_lowest_empty_level_on_the_mesh_from_the_vacuum_eV": [-3.49, -2.79], "binding_within_the_cluster_lifted_off_and_frozen_eV": 10.44, "binding_of_that_frozen_cluster_to_the_slab_eV": 4.64, "distance_to_its_periodic_image_ang": 9.5, "atoms_from_its_middle_ang": ["Co -0.18 0.12 1.31", "Co 1.00 -1.01 -0.17", "Co 1.32 1.32 -0.04", "Co -0.92 0.89 -0.73", "Co -1.22 -1.33 -0.37"], "nearest_slab_atoms_ang": ["O 2.51 -2.09 -0.83", "O 2.02 2.47 -1.49", "O -1.57 -2.48 -1.98", "O -0.55 1.29 -2.70", "O -1.66 2.76 -1.19", "H 3.30 -2.06 -0.28", "H 2.54 3.29 -1.17", "Hf -0.23 -0.76 -2.75", "H -3.73 -0.70 -1.08", "H -2.07 3.37 -0.58", "Hf -2.66 1.72 -2.88", "O 1.80 -0.13 -2.88", "O 0.88 -2.58 -2.84", "Hf 0.20 3.28 -2.53", "O -4.33 -1.33 -1.53", "O -2.34 -0.35 -3.54"]}}, "lone_adatom": {"binding_against_the_free_atom_eV": {"r²SCAN+rVV10": 2.1, "PBEsol": 2.87, "rev-vdW-DF2": 2.41}, "in_r²SCAN+rVV10": {"each_atom's_nearest_in_the_slab_ang": ["O 1.87, O 1.89"], "heights_over_the_clean_slab's_highest_atom_but_H_ang": [0.02], "largest_move_of_a_slab_atom_but_H_ang": 1.3, "bader_charge_e": 0.28, "atoms'_Hirshfeld_moments_muB": [1.3], "moment_of_the_cell_muB": 1.0, "highest_filled_and_lowest_empty_level_on_the_mesh_from_the_vacuum_eV": [-3.86, -2.06]}}, "free_atom's_unpaired_electrons": {"r²SCAN+rVV10": 3.0, "PBEsol": 3.0, "rev-vdW-DF2": 3.0, "HSE06+D3(BJ)": 3.0}, "bulk_metal_cohesive_energy_eV": {"r²SCAN+rVV10": 4.89, "PBEsol": 5.82, "rev-vdW-DF2": 5.17}, "fcc_Co_over_the_hcp_that_is_the_reference_eV": {"r²SCAN+rVV10": -0.04, "PBEsol": 0.02, "rev-vdW-DF2": 0.02}, "clean_slab_in_r²SCAN+rVV10": {"band_edges_from_the_vacuum_on_a_2x2_mesh_through_Gamma_eV": [-7.01, -2.15]}, "other_runs": "Those of the lone adatom, the clean slab and the other references are in this pair's record of two atoms, and each smaller cluster's in its own.", "notes_on_the_results": {"doubts": ["With 3 Co a reacted structure lies lower in r²SCAN+rVV10, so the intact ones that the energies use are only metastable.", "The program questioned the state or energy of the heaped cluster of 4 in HSE06+D3(BJ) (unconfirmed_state)."]}, "run_times": ["relaxations with a learned potential, and not DFT, 5 runs (131 atoms): 2 to 21 s each on one shared H100.", "search for a cluster's structures on the learned potential PET-MAD-S v1.6.0 (131 atoms): 1,446 s on 8 vCPUs (AMD EPYC).", "search for a cluster's structures on the learned potential PET-OMat-S v1.0.0 (131 atoms): 997 s on 8 vCPUs (AMD EPYC).", "r²SCAN+rVV10 points of a first look at a cluster, in the DFT code, 12 runs (131 atoms): 627 to 1,338 s each on 8 vCPUs (AMD EPYC, AMD EPYC 9755, Intel Xeon).", "r²SCAN+rVV10 points of a first look at a cluster (first steps chosen on PET-MAD-S v1.6.0, corrected to them), in the DFT code, 7 runs (131 atoms): 460 to 1,811 s each on 8 vCPUs (AMD EPYC, AMD EPYC 9755, Intel Xeon).", "r²SCAN+rVV10 points of a first look at a cluster (first steps chosen on PET-OMat-S v1.0.0, corrected to them), in the DFT code, 6 runs (131 atoms): 593 to 2,717 s each on 8 vCPUs (AMD EPYC 9755, Intel Xeon).", "r²SCAN+rVV10 points that relax a cluster (first steps chosen on PET-OMat-S v1.0.0, corrected to them), in the DFT code, 2 runs (131 atoms): 694 to 873 s each on 8 vCPUs (AMD EPYC).", "r²SCAN+rVV10 points that relax a cluster (first steps chosen on PET-MAD-S v1.6.0, corrected to them), in the DFT code, 2 runs (131 atoms): 1,494 to 1,509 s each on 8 vCPUs (AMD EPYC, AMD EPYC 9755).", "r²SCAN+rVV10 points that relax a cluster, in the DFT code, 5 runs (131 atoms): 562 to 1,371 s each on 8 vCPUs (AMD EPYC, AMD EPYC 9755).", "r²SCAN+rVV10 points that relax a cluster, with the search for lower states (first steps chosen on PET-MAD-S v1.6.0, corrected to them), in the DFT code (131 atoms): 8,128 s on 16 vCPUs (Intel Xeon).", "r²SCAN+rVV10 points that relax a cluster, with the search for lower states, in the DFT code (131 atoms): 7,929 s on 16 vCPUs (AMD EPYC).", "PBEsol points that relax a cluster, with the search for lower states (first steps chosen on PET-MAD-S v1.6.0, corrected to them), in the DFT code (131 atoms): 4,534 s on 16 vCPUs (Intel Xeon).", "rev-vdW-DF2 points that relax a cluster, with the search for lower states (first steps chosen on PET-MAD-S v1.6.0, corrected to them), in the DFT code (131 atoms): 2,218 s on 16 vCPUs (Intel Xeon).", "r²SCAN+rVV10 single points of a cluster lifted off its slab, with the search for lower states, in the DFT code, 2 runs (5 atoms): 1,171 to 1,430 s each on 8 vCPUs (Intel Xeon).", "PBEsol points that relax a cluster, with the search for lower states, in the DFT code (131 atoms): 2,416 s on 16 vCPUs (AMD EPYC).", "rev-vdW-DF2 points that relax a cluster, with the search for lower states, in the DFT code (131 atoms): 3,005 s on 16 vCPUs (AMD EPYC)."]}